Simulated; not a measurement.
{"title": "Ordered monolayers of R–PO(OH)₂ (R = 1H,1H,2H,2H-perfluorodecyl) on bare β-Ga₂O₃(010), rebuilt into ridges", "method": "Plane-wave PAW DFT in VASP 6.6.1, at 0 K with no vibrations. rev-vdW-DF2 relaxed the structures, and r²SCAN+rVV10, optB88-vdW and BEEF-vdW are single points on those. The three vdW-DFs use VASP's recommended PAW datasets at 500 eV, and r²SCAN+rVV10 harder ones at 600 eV. The single points have real-space projectors, a dipole correction and on a metal a finer mesh of k-points than the relaxations. Smearing is Gaussian, of 0.15 eV on a metal and otherwise 0.03, and energies are extrapolated to none. At each density, rigid molecules with extended chains were packed from random starts, the learned potential PET-MAD-S with D3 relaxed and varied the best of those, and DFT relaxed the lowest few. The free molecule is the lowest of up to four conformers, with its chain extended. A second search on the potential began from the lowest arrangements of the heads and their protons that it had found with ethyl tails.", "known_errors": "This kind of calculation missed our marks against measured monolayers, each of which was compared at its measured density, or else at the one with the lowest energy per molecule. For 33 layers the change of work function was off by 0.5 to 0.6 eV (69 to 87%, by the functional), mostly too negative, which is about as poor as guessing one value. Only 8 of those were measured from a clean face, and there rev-vdW-DF2 was off by 0.4 eV (56%). The tilts of 22 were off by 23° (109%), mostly too large. The thicknesses of 13 were off by 18%, and the densities of 18 by 19%, both mostly too small. The energies are unchecked. A second, harder search of 55 random layers found a packing over 0.1 eV lower for 3 of them, by up to 0.3 eV (16%). It moved their changes of work function, which depend strongly on the packing, by about 0.14 eV (12%) on average, and by up to 1.6 eV. Finer k-points moved 16 layers' energies by at most 0.02 eV (0.3% on average). The layer is a perfect crystal with at most three molecules in its cell, on a perfect face. So small a cell can space the heads unevenly, which overstates a layer's crowding. A real layer has disordered chains, domains and pinholes, and may rebuild the face, as thiolates do on Cu, Ag and Au by binding adatoms. The search started from the stated form of the head, with acidic protons free to move, so another form may be lower. No barrier to forming the layer, or to its falling apart, was calculated. The energies leave out the entropy that a gas loses on binding, and any solvent, so they don't by themselves say which density forms. ", "face": {"name": "bare β-Ga₂O₃(010), rebuilt into ridges", "made": "The slab was cut from the bulk crystal, with 6 planes, of which the lowest 2 are held. Its back is bare and relaxed. A wide search with a learned potential then found this form, in which a quarter of the top plane's Ga, each with two O, have moved on top of the rest, in rows, so that no Ga on that side has only three O. In rev-vdW-DF2, in our DFT code and a larger cell, it's 0.9 eV per nm² lower than the relaxed cut. It keeps the lattice constants of r²SCAN+rVV10, and was relaxed again in each layer's own cell.", "caveat": "A layer may bind the face as it was cut so much more strongly as to undo this form, which the search didn't try."}, "molecule": {"formula": "C₁₀H₆F₁₇O₃P", "smiles": "OP(=O)(O)CCC(F)(F)C(F)(F)C(F)(F)C(F)(F)C(F)(F)C(F)(F)C(F)(F)C(F)(F)F", "R": "1H,1H,2H,2H-perfluorodecyl"}, "equation": "R–PO(OH)₂ → RPO₃H* + H*", "notation": "* marks what is on the face, and a negative energy is downhill from the clean face and the gas. The H* is on one of the face's anions. A tilt is from the face's normal, and the thickness runs from the clean face's highest atom to each molecule's highest, both other than H, and is averaged over the cell's molecules. The change of work function is that of the vacuum level over the face, against that under the slab. It leaves out band bending.", "layers": [{"molecules_per_nm²": 2.91, "area_per_molecule_Å²": 34.4, "molecules_in_the_cell": 2, "k_points": "2×3", "energy_of_the_equation_per_molecule_eV": {"rev-vdW-DF2": -4.01, "r²SCAN+rVV10": -4.68, "optB88-vdW": -4.64, "BEEF-vdW": -3.65}, "energy_per_area_in_rev-vdW-DF2_eV_per_nm²": -11.7, "change_of_work_function_eV": {"rev-vdW-DF2": -0.17, "r²SCAN+rVV10": -0.16, "optB88-vdW": -0.16, "BEEF-vdW": -0.1}, "tilt_of_each_tail_degrees": [39, 42], "thickness_Å": 11.7, "gauche_bonds_within_the_cell's_tails": 0, "each_molecule's_bonds_to_the_face_Å": ["O–Ga 1.90, O–Ga 1.96, O–Ga 1.98", "O–Ga 1.99, O–Ga 2.01, O–Ga 2.01"], "packings_relaxed_with_the_potential": 480, "DFT's_other_packings_above_it_eV_per_molecule": [0.02, 0.06, 0.17], "notes_on_the_results": {"doubts": ["Protons moved as it relaxed. In each cell the molecules have given 4 to the face, where by the equation they give 2. The values are of the relaxed structure."]}}, {"molecules_per_nm²": 1.46, "area_per_molecule_Å²": 68.7, "molecules_in_the_cell": 1, "k_points": "2×3", "energy_of_the_equation_per_molecule_eV": {"rev-vdW-DF2": -4.75, "r²SCAN+rVV10": -5.57, "optB88-vdW": -5.38, "BEEF-vdW": -4.21}, "energy_per_area_in_rev-vdW-DF2_eV_per_nm²": -6.9, "change_of_work_function_eV": {"rev-vdW-DF2": -1.33, "r²SCAN+rVV10": -1.37, "optB88-vdW": -1.33, "BEEF-vdW": -1.31}, "tilt_of_each_tail_degrees": [72], "thickness_Å": 6.4, "gauche_bonds_within_the_cell's_tails": 0, "each_molecule's_bonds_to_the_face_Å": ["O–Ga 1.97, O–Ga 2.02, O–Ga 2.03, O–Ga 2.15"], "packings_relaxed_with_the_potential": 240, "DFT's_other_packings_above_it_eV_per_molecule": [0.25], "notes_on_the_results": {"doubts": ["Protons moved as it relaxed. In each cell the molecules have given 2 to the face, where by the equation they give 1. The values are of the relaxed structure.", "One of the face's Ga has moved by 1.3 Å under the layer, and the values include that change of the face."]}}], "between_the_densities": {"molecules_per_nm²_with_the_lowest_energy_per_molecule": {"rev-vdW-DF2": 1.46, "r²SCAN+rVV10": 1.46, "optB88-vdW": 1.46, "BEEF-vdW": 1.46}, "one_density_is_within_0.05_eV_of_the_lowest_in_every_method": true, "energy_of_each_added_molecule_eV": {"from 1.46 to 2.91 per nm²": {"rev-vdW-DF2": -3.3, "r²SCAN+rVV10": -3.8, "optB88-vdW": -3.9, "BEEF-vdW": -3.1}}, "note": "An added molecule's energy is a small difference between two layers, which magnifies their errors several times."}, "structure_of_one_layer": {"molecules_per_nm²": 2.91, "cell_Å": [[2.884, 11.854, 0.0], [-5.797, 0.0, 0.0], [0.0, 0.0, 42.0]], "atoms_Å": ["Ga -2.88 7.38 1.37 held", "Ga -0.05 4.48 1.37 held", "Ga 1.46 10.06 1.40 held", "Ga -4.38 1.80 1.40 held", "O -1.26 7.88 1.00 held", "O -1.66 3.98 1.00 held", "O 1.37 8.22 1.04 held", "O -4.30 3.64 1.04 held", "O -4.34 0.07 1.01 held", "O 1.42 11.79 1.01 held", "Ga -1.46 0.98 2.49 held", "Ga -1.47 10.88 2.49 held", "Ga -2.79 4.06 2.47 held", "Ga -0.13 7.80 2.47 held", "O 0.07 2.01 2.72 held", "O -2.99 9.85 2.72 held", "O -2.98 2.07 2.68 held", "O 0.05 9.79 2.68 held", "O 0.10 5.85 2.57 held", "O -3.03 6.01 2.57 held", "Ga -2.92 6.95 4.18", "Ga 0.04 4.94 4.23", "Ga 1.55 9.98 4.29", "Ga -4.50 1.89 4.23", "O -1.28 7.75 4.10", "O -1.58 4.07 4.09", "O 1.32 7.97 4.16", "O -4.20 3.88 4.17", "O -1.44 11.84 4.16", "O -1.49 0.05 4.16", "Ga -1.49 0.97 5.77", "Ga -1.42 10.84 5.76", "Ga -2.71 4.04 5.60", "Ga -0.11 7.85 5.64", "O 0.05 2.01 5.73", "O -3.04 2.11 5.72", "O 0.11 9.79 5.65", "O 0.01 5.89 5.82", "O -3.03 5.91 5.71", "Ga -2.99 6.97 7.22", "Ga -0.12 4.95 7.43", "Ga 1.70 9.98 7.40", "Ga -4.44 1.90 7.11", "O -1.43 7.90 7.12", "O -1.73 4.01 7.29", "O -1.41 11.91 7.28", "Ga -2.93 3.92 8.83", "Ga -2.95 -0.13 8.79", "Ga -1.11 5.91 10.58", "Ga -0.30 8.08 8.61", "O -4.45 3.79 7.50", "O -0.00 6.14 8.88", "O -3.11 5.95 8.78", "O 1.29 8.01 7.24", "O -3.02 9.92 5.79", "O -1.57 0.01 7.32", "O -3.28 1.94 8.86", "O -1.43 4.05 10.10", "O 0.19 9.85 8.64", "O -1.18 7.83 10.32", "O 2.96 5.92 11.50", "P 1.74 4.97 11.60", "O 1.63 3.98 10.39", "O 0.39 5.74 11.72", "C 1.98 4.04 13.12", "C 0.80 3.18 13.58", "C 1.17 2.53 14.90", "F 1.55 3.50 15.81", "F 2.25 1.69 14.71", "C 0.03 1.69 15.57", "F -0.92 2.56 16.04", "F -0.55 0.91 14.61", "C 0.53 0.77 16.73", "F 1.45 1.47 17.47", "F 1.15 -0.31 16.18", "C -0.57 0.25 17.71", "F -0.98 1.28 18.50", "F -1.64 -0.20 16.98", "C -0.05 -0.93 18.62", "F -0.15 -2.10 17.93", "F 1.26 -0.70 18.92", "C -0.82 -1.08 19.98", "F -2.16 -0.95 19.73", "F -0.42 -0.08 20.82", "C -0.59 -2.46 20.68", "F -1.32 -3.41 20.04", "F 0.74 -2.79 20.62", "C -1.02 -2.50 22.19", "F -0.18 -1.76 22.95", "F -2.28 -2.03 22.33", "F -0.98 -3.77 22.62", "H -0.60 3.55 9.99", "H 2.23 4.79 13.89", "H 2.88 3.42 12.96", "H 0.56 2.39 12.85", "H -0.10 3.80 13.73", "O -2.92 9.90 9.01", "P -2.97 11.06 10.07", "O -4.25 11.92 9.98", "O -1.64 11.88 10.02", "C -2.97 10.38 11.75", "C -4.11 9.41 12.08", "C -4.50 9.50 13.55", "F -5.34 10.59 13.75", "F -3.39 9.70 14.35", "C -5.21 8.22 14.09", "F -6.35 8.03 13.35", "F -4.34 7.18 13.86", "C -5.58 8.17 15.60", "F -6.22 9.32 15.95", "F -4.43 8.07 16.32", "C -6.51 6.97 15.98", "F -7.80 7.29 15.67", "F -6.16 5.86 15.25", "C -6.41 6.59 17.51", "F -5.29 5.83 17.68", "F -6.30 7.74 18.24", "C -7.65 5.80 18.04", "F -8.04 4.90 17.09", "F -8.66 6.69 18.26", "C -7.38 5.03 19.37", "F -6.54 3.98 19.12", "F -6.77 5.88 20.26", "C -8.65 4.45 20.07", "F -9.46 5.44 20.52", "F -9.34 3.67 19.21", "F -8.26 3.70 21.12", "H -1.01 13.71 9.64", "H -3.04 11.28 12.38", "H -1.99 9.93 11.98", "H -3.82 8.37 11.86", "H -5.02 9.63 11.50", "H -4.06 6.09 9.08", "H -2.05 8.27 10.34"]}, "run_times": ["rev-vdW-DF2 relaxation of a molecule in VASP, with the learned potential PET-MAD-S choosing the steps, 3 runs (37 atoms): 749 to 2,086 s each on 32 vCPUs (AMD EPYC).", "single points of a molecule in VASP, in rev-vdW-DF2, optB88-vdW, BEEF-vdW (37 atoms): 1,159 s on 32 vCPUs (AMD EPYC).", "single points of a molecule in VASP, in r²SCAN+rVV10 (37 atoms): 684 s on 32 vCPUs (AMD EPYC).", "search over packings with the learned potential PET-MAD-S and D3, 34 runs (86 to 134 atoms): 640 to 2,148 s each on 32 vCPUs (AMD EPYC, Intel Xeon).", "rev-vdW-DF2 relaxation in VASP, with the learned potential PET-MAD-S choosing the steps, 9 runs (60 to 134 atoms): 400 to 1,979 s each on 32 vCPUs (AMD EPYC, Intel Xeon).", "single points in VASP, in rev-vdW-DF2, optB88-vdW, BEEF-vdW, 3 runs (60 to 134 atoms): 980 to 1,574 s each on 32 vCPUs (AMD EPYC, Intel Xeon).", "single points in VASP, in r²SCAN+rVV10, 3 runs (60 to 134 atoms): 1,988 to 6,446 s each on 32 vCPUs (AMD EPYC, Intel Xeon).", "single points in VASP, in rev-vdW-DF2, with spin, 2 runs (97 to 134 atoms): 1,386 to 1,398 s each on 32 vCPUs (AMD EPYC, Intel Xeon).", "search over packings with the learned potential PET-MAD-S and D3, 35 runs (73 to 97 atoms): 227 to 669 s each on 16 vCPUs (AMD EPYC, Intel Xeon)."]}